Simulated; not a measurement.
{"series": "Interstitial N at the 1/2⟨110⟩ edge dislocation in fcc elements", "what_changes": "the host", "about": "These values are gathered from the members' own records, and the series may have further members that aren't given here. A pair of members is compared in the methods that have both. The methods disagree on it if two put it in opposite orders, each by more than any stated margin, and it's otherwise too close to tell if one is within that margin. Signs are counted likewise. A percentage is null where the mean size is within the margin. Agreement between methods doesn't show that they're right.", "quantities": [{"quantity": "the binding energy at the best place found, in eV (positive for attraction)", "methods_and_checks": ["Plane-wave PAW DFT, on periodic arrays of dislocations 1 to 4 nm apart. PBEsol relaxed the structures, or RPBE those of Fe, Co and Ni, and the other methods are single points. This kind of calculation narrowly missed its check against measurements. r²SCAN gave 9 of 13 bindings within a factor of 1.5 (median error 18%), while H in Al, N in Fe, O in Ta and Ag in Al were 36 to 70% too weak. Differences between like cases had 13 of 16 signs right, but a median error of 53%, where 50% was allowed. That covers only the hosts Al, Fe, Ni, Cu, Ag, Ta and W."], "members": [{"member": "Al"}, {"member": "Ni"}, {"member": "Cu"}, {"member": "Rh"}, {"member": "Pd"}, {"member": "Ag"}, {"member": "Ir", "note": "Its record lists doubts.", "PBEsol": 2.0}, {"member": "Pt", "PBEsol": 1.0}, {"member": "Au", "r²SCAN": 0.5}]}]}